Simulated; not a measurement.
{"reaction": "Zn(CH3)2 + NH2 → Zn(CH2)(CH3) + NH3", "what": "Abstraction in the gas: NH2 takes H from C.", "about": "One reaction of two uncharged molecules in the gas. The first is a precursor for atomic layer or chemical vapour deposition, a fragment of one or the product of its earlier exchanges, and the other a co-reactant, etchant, by-product or radical that it may meet. Such reactions run where doses overlap, and are only analogues of those on a surface. The reaction was listed by rule, so the same pair may react faster in another way, and its molecules may never have been made. Each is taken as a monomer, though some, such as BH3 and many of Al's, dimerise. Formulas show which atoms are joined, and no multiple bonds.", "method": {"program": "PySCF 2.15.1, in Gaussian basis sets with density fitting. Elements beyond Kr have scalar-relativistic core potentials, and lighter ones no relativity.", "search": "The learned potential OrbMol-v2 searched each molecule's shapes, conformers and spins. It sought the path from random guesses with the bonds half made, and by drawing the free molecules together, and followed each saddle down on both sides. Isomers of one complex are taken to interconvert freely.", "structures": "The lowest few forms of each molecule and the lowest path's saddles were relaxed in ωB97X-D3(BJ), in def2-TZVP with def2-SVP on C and H. So were that path's intermediates, and the reactants' complex and the deepest one where the potential binds them by over 34 kJ/mol, in one whole spin. That functional also gave the harmonic vibrations (by finite differences), the dipoles, the Mayer bond orders and the Hirshfeld charges, whose free atoms are spherical, spin-restricted Hartree–Fock ones.", "energies": "Single points on those structures in def2-TZVPD, with no counterpoise correction. ωB97M-V is the main method, and each molecule has the spin that is lowest in it. Open shells are unrestricted, and so is a singlet saddle, pair's complex or molecule with a partly filled d shell, where ωB97X-D3(BJ) finds that lower. Those states were tested for stability only in that functional, from which the others start. The d⁰ molecules of Cr, Ru and Os were tested too, unless a doubt says otherwise, but are taken as open shells only where all four functionals prefer that by 8 kJ/mol or more, since exact exchange favours it. Other singlet molecules are restricted and untested. r²SCAN has no exact exchange, and usually puts barriers too low. Spin–orbit coupling is left out, but for the levels of free O, OH and halogen atoms, which are from separate first-order PBE0 runs in our DFT code.", "CCSD(T)": "On restricted Hartree–Fock orbitals with a frozen core, in def2-TZVPP, plus MP2's change on going to def2-QZVPP. It isn't extrapolated to a complete basis. Transition metals' outer s and p shells, and the d shells of Ga to Br and In to I, are correlated in these valence bases with no counterpoise correction, which overbinds their saddles and complexes (by up to 26 kJ/mol, or 39%, in a few tests in MP2).", "thermal_terms": "Ideal gases at 1 bar, of rigid rotors with unscaled harmonic vibrations, each in one conformer. The entropy of modes under about 100 cm⁻¹ is damped by Grimme's formula. All the methods share these terms.", "rates": "Transition-state theory from the free reactants over each saddle, with Eckart's tunnelling. That is in series with their meeting, as hard spheres 5 Å across, and with the products' parting, by detailed balance with such a meeting (or for a single product, with its falling apart at kT/h). They're forward rates, in the limit of high pressure, with any complex in a steady state. An error of 10 kJ/mol changes one eightfold at 300 °C. The shared entropies' error can be tenfold too, and isn't in the spread."}, "known_errors": ["Against measurements on small molecules, ωB97M-V missed three of our five marks. Its reaction enthalpies are off by 7 kJ/mol on average (8%) in 27 cases with no transition metal, which passed, and by 20 (24%) in 14 with one, which missed. Its 16 rates of abstraction are off threefold on average, which passed. Its 12 other rates are off twentyfold, and their changes between like cases by 106%, which missed. The worst are its only two of transition metals: Ti(NMe2)4 with NH3 is ten million times too slow, for no known reason, and Fe(CO)4 with H2, which changes spin, 20,000 times too fast. Its 20 activation energies are off by 7 kJ/mol (42%), which missed. In that order CCSD(T), which lacks that Ti case, is off by 6%, 16%, elevenfold, eightfold and 21%. Four more cases have no calculated rate. Nearly all the rates are of silanes and germanes, and none is of Mo, W, Ru, Rh or Ir, nor of an exchange between centres, a silylation, an addition to an oxo or a transfer of O.", "In 47 random cases with a rate, most of them small, a separate search from other random starts gave one over ten times higher in 1 (2%), by 300,000 times, and over ten times lower in 2.", "DFT refines only the potential's lowest saddle for a stage, unless that fails. "], "molecules": {"Zn(CH3)2": {"spin": "singlet", "reacting_bonds": ["C–H 1.10 Å, order 0.96"], "charges_e": ["Zn +0.48", "C -0.32"], "dipole_D": 0.0, "symmetry_number": 6}, "NH2": {"spin": "doublet", "dipole_D": 1.95, "symmetry_number": 2}, "Zn(CH2)(CH3)": {"spin": "doublet", "charges_e": ["Zn +0.46"], "dipole_D": 0.07, "symmetry_number": 2}, "NH3": {"spin": "singlet", "reacting_bonds": ["N–H 1.01 Å, order 1.00"], "charges_e": ["N -0.33"], "dipole_D": 1.7, "symmetry_number": 3}}, "reaction_enthalpy_at_298_K_kJ_mol": {"ωB97M-V": -27.8, "PW6B95-D3(BJ)": -25.6, "PBE0-D3(BJ)": -27.2, "r²SCAN-D4": -29.0, "CCSD(T)": -27.3, "range": "3.4 kJ/mol, 12% of their mean size", "signs": "agree"}, "of_which_zero_point_kJ_mol": 5.5, "reaction_entropy_at_298_K_J_mol_K": 5.4, "ωB97M-V_reaction_free_energy_at_1_bar_kJ_mol": {"100 °C": -29.9, "200 °C": -30.5, "300 °C": -31.1, "400 °C": -31.7}, "paths": [{"whole_spin": "doublet", "tries": 336, "path": "The lowest found. A lower one may exist.", "stages": [{"saddle_between": "the reactants' complex and the products' complex, by descents in DFT", "imaginary_mode_cm-1": "1740i", "enthalpy_over_the_free_reactants_at_298_K_kJ_mol": {"ωB97M-V": 32.3, "PW6B95-D3(BJ)": 22.9, "PBE0-D3(BJ)": 15.7, "r²SCAN-D4": 9.7, "CCSD(T)": 32.2, "range": "22.6 kJ/mol, 100% of their mean size", "signs": "agree"}, "of_which_zero_point_kJ_mol": -1.2, "entropy_at_298_K_J_mol_K": -124.3, "parting": ["C–H 1.29 Å, order 0.58"], "forming": ["N–H 1.31 Å, order 0.49"], "charge_on_the_first_reactants_atoms_e": 0.08, "spin_on_them": 0.47, "structure_Å": "Zn 0.00 0.00 0.00; C 1.69 -0.61 0.73; H 1.87 -0.43 1.80; H 1.57 -1.89 0.62; H 2.60 -0.36 0.16; C -1.70 0.58 -0.73; H -2.21 -0.24 -1.27; H -1.57 1.41 -1.45; H -2.38 0.93 0.06; N 1.68 -3.20 0.61; H 1.92 -3.35 1.60; H 2.57 -3.29 0.12"}], "lowest_complexes_found": [{"what": "the products' complex", "enthalpy_over_the_free_reactants_at_298_K_kJ_mol": {"ωB97M-V": -61.7, "PW6B95-D3(BJ)": -55.6, "PBE0-D3(BJ)": -61.3, "r²SCAN-D4": -65.3, "range": "9.7 kJ/mol, 16% of their mean size", "signs": "agree"}, "entropy_at_298_K_J_mol_K": -98.6, "parting": ["C–H 3.20 Å, order 0.00"], "forming": ["N–H 1.01 Å, order 0.98"], "other_bonds_between_the_two": ["Zn–N 2.31 Å, order 0.22"], "charge_on_the_first_reactants_atoms_e": -0.05, "spin_on_them": 1.0}, {"what": "the reactants' complex", "enthalpy_over_the_free_reactants_at_298_K_kJ_mol": {"ωB97M-V": -55.0, "PW6B95-D3(BJ)": -54.5, "PBE0-D3(BJ)": -55.3, "r²SCAN-D4": -65.8, "range": "11.3 kJ/mol, 20% of their mean size", "signs": "agree"}, "entropy_at_298_K_J_mol_K": -96.0, "parting": ["C–H 1.09 Å, order 0.97"], "forming": ["N–H 3.06 Å, order 0.00"], "other_bonds_between_the_two": ["Zn–N 1.83 Å, order 0.98"], "charge_on_the_first_reactants_atoms_e": 0.3, "spin_on_them": 0.98}]}], "rates": {"°C": [100, 200, 300, 400], "log10_rate_constant_cm3_per_molecule_and_s": {"ωB97M-V": [-16.6, -15.8, -15.3, -14.8], "PW6B95-D3(BJ)": [-15.3, -14.8, -14.4, -14.1], "PBE0-D3(BJ)": [-14.4, -14.1, -13.8, -13.6], "r²SCAN-D4": [-13.7, -13.5, -13.3, -13.1], "CCSD(T)": [-16.6, -15.8, -15.3, -14.8], "range": [2.9, 2.3, 2.0, 1.7]}, "ωB97M-V_log10_chance_per_collision": [-7.3, -6.7, -6.2, -5.7], "ωB97M-V_limited_at_300_°C_by": "a saddle", "ωB97M-V_tunnelling_factor_at_the_highest_saddle": [8.3, 3.6, 2.4, 1.9]}, "run_times": ["search over shapes, conformers and spins, with the learned potential OrbMol-v2, 4 runs (3 to 9 atoms): 9 to 22 s each on 4 vCPUs (AMD EPYC).", "ωB97X-D3(BJ) relaxations and vibrations, and single points in four functionals, in PySCF, 4 runs (3 to 9 atoms): 12 to 205 s each on 4 vCPUs (AMD EPYC).", "search for a reaction's path, with the learned potential OrbMol-v2, 2 runs (12 atoms): 224 to 512 s each on 16 vCPUs (AMD EPYC).", "ωB97X-D3(BJ) saddle search and vibrations, and single points in four functionals, in PySCF (12 atoms): 1,044 s on 4 vCPUs (AMD EPYC).", "ωB97X-D3(BJ) relaxation of a complex, its vibrations, and single points in four functionals, in PySCF, 2 runs (12 atoms): 471 to 524 s each on 4 vCPUs (AMD EPYC).", "CCSD(T) in a triple-zeta basis, and MP2 in that and a quadruple-zeta one, in PySCF (12 atoms): 4,271 s on 16 vCPUs (AMD EPYC).", "CCSD(T) in a triple-zeta basis, and MP2 in that and a quadruple-zeta one, in PySCF, 2 runs (8 to 9 atoms): 268 to 560 s each on 8 vCPUs (AMD EPYC, Intel Xeon).", "CCSD(T) in a triple-zeta basis, and MP2 in that and a quadruple-zeta one, in PySCF, 2 runs (3 to 4 atoms): 8 to 11 s each on 4 vCPUs (AMD EPYC)."]}